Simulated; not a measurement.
{"formula": "Zr3Ni2Cu4", "space_group": "P-62m", "property": "Bader charges", "method": {"name": "r²SCAN, with Bader's analysis of the density", "program": "our DFT code", "known_error": "In our tests on over 100 crystals, our DFT code's and VASP's mean charges of an element differed by 0.01 e in the median, and by about 0.3 e at most, in perchlorates, where our DFT code's match a calculation with all the electrons."}, "notes": ["Sites are numbered by element in the order of the structure's list, and are given only where an element's atoms differ by 0.05 e or more.", "A Bader charge is not an oxidation state: in a salt it's usually smaller, and in an alloy it also counts how the atoms share the space.", "Our own script averages the atoms' charges, and gives any maximum of the density on a bond between two like atoms of a non-metal or metalloid to those atoms.", "Electrons between the atoms, as in an electride, count as an atom's unless the density has a maximum there."], "structure": {"cell": {"a": 6.795, "c": 3.36}, "sites": [["Zr", "3f", 0.4096, 0, 0], ["Ni", "2d", "1/3", "2/3", 0.5], ["Cu", "1a", 0, 0, 0], ["Cu", "3g", 0.7414, 0, 0.5]], "relaxed_in": "r²SCAN", "starting_structure": "a guess, made by putting other elements into another crystal's structure, and relaxing or resizing it with learned potentials"}, "values": {"mean_charges_e": {"Zr": 1.57, "Ni": -1.24, "Cu": -0.56}, "charges_of_unlike_sites_e": {"Cu1": -0.47, "Cu2": -0.58}, "mean_basin_volumes_Å3": {"Zr": 13.9, "Ni": 16.6, "Cu": 14.9}}, "ground_state": {"method": "r²SCAN", "program": "our DFT code", "energy_above_hull_meV_per_atom": 6, "magnetic_order": "none"}, "run_times": {"this_property": ["Our DFT code, r²SCAN single point with Bader charges (9 atoms, 960 k-points): 63 s on 4 vCPUs (AMD EPYC)."]}}